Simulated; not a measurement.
{"series": "Pairs of Si on a site of Al with a defect on a site of Al in θ-Al2O3, at the charge -1", "what_changes": "the partner", "about": "These values are gathered from the members' own records, and the series may have further members that aren't given here. A pair of members is compared in the methods that have both. The methods disagree on it if two put it in opposite orders, each by more than any stated margin, and it's otherwise too close to tell if one is within that margin. Signs are counted likewise. A percentage is null where the mean size is within the margin. Agreement between methods doesn't show that they're right.", "quantities": [{"quantity": "the relaxation volume with the Fermi level tied to the valence band's edge, in Å³", "methods_and_checks": ["Plane-wave PAW DFT, from supercells' stresses, with each method on its own lattice. Against measurements, and as a share of their mean size, HSE06 missed the volumes of 12 dopants in Si, Ge, GaAs and diamond by 20% on average, the pressure shifts of 16 levels in Si, Ge, GaAs and InP by 19%, and the traceless dipoles of 6 defects in Si and diamond by 26%, with every clear sign right. Most of those levels' shifts are largely the band's own. No other host was checked, and so no oxide or nitride."], "members": [{"member": "Ga on a site of Al", "HSE06": 6.6, "DD-r²SCAN": 6.1, "r²SCAN": 6.6}, {"member": "Hf on a site of Al", "HSE06": 13.9, "DD-r²SCAN": 13.5, "r²SCAN": 13.8}], "agreement": {"margin": 0.7, "all methods": {"on_each_member's_sign": {"agree": 2, "disagree": 0}, "on_each_pair's_order": {"agree": 1, "disagree": 0}}, "DD-r²SCAN against HSE06": {"on_each_member's_sign": {"agree": 2, "disagree": 0}, "on_each_pair's_order": {"agree": 1, "disagree": 0}, "mean_difference": -0.45, "mean_absolute_difference_as_percent_of_the_mean_size": 4.4, "mean_absolute_difference_in_changes_between_members_as_percent_of_their_mean_size": 1.4}, "r²SCAN against HSE06": {"on_each_member's_sign": {"agree": 2, "disagree": 0}, "on_each_pair's_order": {"agree": 1, "disagree": 0}, "mean_difference": -0.05, "mean_absolute_difference_as_percent_of_the_mean_size": 0.5, "mean_absolute_difference_in_changes_between_members_as_percent_of_their_mean_size": 1.4}}}]}